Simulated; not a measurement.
{"reaction": "CH3CH2SH + SiF(OSiH3)3 → HF + Si(OSiH3)3(SCH2CH3)", "site": "SiF(OSiH3)3 stands for a fluoride. The surface is silica.", "what": "Exchange. It breaks H–S and Si–F, and makes H–F and Si–S.", "about": "In area-selective deposition, unwanted growth often starts at a few sites or flaws of the surface that should stay bare. This is one first reaction at such a site, of a precursor, a fragment of one, an inhibitor, a co-reactant or a by-product. The second reactant is a small molecule that stands for one site of a surface, and its other groups only cap the bonds that would go on into the solid. It's free in the gas, so it lacks the solid's stiffness, crowding and neighbouring sites, and a cap that bends round and binds can set a value or a trend. Each molecule is taken as a monomer, though some dimerise, as many of Al's do. The entropies and rates are those of two free molecules, so they don't give a chance of sticking to a surface. The reaction was listed by rule, so the same pair may react faster in another way, and its molecules may never have been made. A complex may be held by a cap, and needn't be the lowest. Formulas show which atoms were joined at the start, and no multiple bonds.", "method": {"program": "PySCF 2.15.1, in Gaussian basis sets with density fitting. Elements beyond Kr have scalar-relativistic core potentials, and lighter ones no relativity.", "search": "The learned potential OrbMol-v2 searched each molecule's shapes, conformers and spins. It sought the path from random guesses with the bonds half made, and by drawing the free molecules together, and followed each saddle down on both sides. Isomers of one complex are taken to interconvert freely.", "structures": "The lowest few forms of each molecule and the lowest path's saddles were relaxed in ωB97X-D3(BJ), in def2-TZVP with def2-SVP on C and H. So were that path's intermediates, and the reactants' complex and the deepest one where the potential binds them by over 34 kJ/mol, in one whole spin. That functional also gave the harmonic vibrations (by finite differences), the dipoles, the Mayer bond orders and the Hirshfeld charges, whose free atoms are spherical, spin-restricted Hartree–Fock ones.", "energies": "Single points on those structures in def2-TZVPD, with no counterpoise correction. ωB97M-V is the main method, and each molecule has the spin that is lowest in it. Open shells are unrestricted, and so is a singlet saddle, pair's complex or molecule with a partly filled d shell, where ωB97X-D3(BJ) finds that lower. Those states were tested for stability only in that functional, from which the others start. The d⁰ molecules of Cr, Ru and Os were tested too, unless a doubt says otherwise, but are taken as open shells only where all four functionals prefer that by 8 kJ/mol or more, since exact exchange favours it. Other singlet molecules are restricted and untested. r²SCAN has no exact exchange, and usually puts barriers too low. Spin–orbit coupling is left out, but for the levels of free O, OH and halogen atoms, which are from separate first-order PBE0 runs in our DFT code.", "thermal_terms": "Ideal gases at 1 bar, of rigid rotors with unscaled harmonic vibrations, each in one conformer. The entropy of modes under about 100 cm⁻¹ is damped by Grimme's formula. All the methods share these terms.", "rates": "Transition-state theory from the free reactants over each saddle, with Eckart's tunnelling. That is in series with their meeting, as hard spheres 5 Å across, and with the products' parting, by detailed balance with such a meeting (or for a single product, with its falling apart at kT/h). They're forward rates, in the limit of high pressure, with any complex in a steady state. An error of 10 kJ/mol changes one eightfold at 300 °C. The shared entropies' error can be tenfold too, and isn't in the spread."}, "known_errors": ["Against measurements on small molecules, ωB97M-V missed three of our five marks. Its reaction enthalpies are off by 7 kJ/mol on average (8%) in 27 cases with no transition metal, which passed, and by 20 (24%) in 14 with one, which missed. Its 16 rates of abstraction are off threefold on average, which passed. Its 12 other rates are off twentyfold, and their changes between like cases by 106%, which missed. The worst are its only two of transition metals: Ti(NMe2)4 with NH3 is ten million times too slow, for no known reason, and Fe(CO)4 with H2, which changes spin, 20,000 times too fast. Its 20 activation energies are off by 7 kJ/mol (42%), which missed. In that order CCSD(T), which lacks that Ti case, is off by 6%, 16%, elevenfold, eightfold and 21%. Four more cases have no calculated rate. Nearly all the rates are of silanes and germanes, and none is of Mo, W, Ru, Rh or Ir, nor of an exchange between centres, a silylation, an addition to an oxo or a transfer of O.", "In 47 random cases with a rate, most of them small, a separate search from other random starts gave one over ten times higher in 1 (2%), by 300,000 times, and over ten times lower in 2.", "DFT refines only the potential's lowest saddle for a stage, unless that fails. ", "No site's model was checked against a measurement on a surface. So a small difference between two sites may be chance."], "molecules": {"CH3CH2SH": {"spin": "singlet", "reacting_bonds": ["H–S 1.34 Å, order 0.97"], "dipole_D": 1.69, "symmetry_number": 1}, "SiF(OSiH3)3": {"spin": "singlet", "reacting_bonds": ["Si–F 1.58 Å, order 1.22"], "charges_e": ["Si +0.63"], "dipole_D": 2.32, "symmetry_number": 3}, "HF": {"spin": "singlet", "reacting_bonds": ["H–F 0.93 Å, order 0.97"], "dipole_D": 1.9, "symmetry_number": 1}, "Si(OSiH3)3(SCH2CH3)": {"spin": "singlet", "reacting_bonds": ["Si–S 2.11 Å, order 1.16"], "charges_e": ["Si +0.52"], "dipole_D": 1.53, "symmetry_number": 1}}, "reaction_enthalpy_at_298_K_kJ_mol": {"ωB97M-V": 92.0, "PW6B95-D3(BJ)": 89.9, "PBE0-D3(BJ)": 81.1, "r²SCAN-D4": 93.4, "range": "12.3 kJ/mol, 14% of their mean size", "signs": "agree"}, "of_which_zero_point_kJ_mol": -0.4, "reaction_entropy_at_298_K_J_mol_K": -38.8, "ωB97M-V_reaction_free_energy_at_1_bar_kJ_mol": {"100 °C": 107.2, "200 °C": 111.8, "300 °C": 116.5, "400 °C": 121.2}, "paths": [{"whole_spin": "singlet", "tries": 200, "path": "The lowest found. A lower one may exist.", "stages": [{"saddle_between": "the reactants' complex and the products' complex, by descents on the potential, whose saddle is like this one", "imaginary_mode_cm-1": "689i", "enthalpy_over_the_free_reactants_at_298_K_kJ_mol": {"ωB97M-V": 154.4, "PW6B95-D3(BJ)": 149.3, "PBE0-D3(BJ)": 142.8, "r²SCAN-D4": 140.6, "range": "13.8 kJ/mol, 9% of their mean size", "signs": "agree"}, "of_which_zero_point_kJ_mol": 1.2, "entropy_at_298_K_J_mol_K": -209.8, "parting": ["H–S 1.45 Å, order 0.73", "Si–F 2.14 Å, order 0.38"], "forming": ["H–F 1.39 Å, order 0.21", "Si–S 2.25 Å, order 0.80"], "charge_on_the_first_reactants_atoms_e": 0.34, "structure_Å": "C 0.00 0.00 0.00; H 0.06 -0.10 1.09; H 1.01 0.22 -0.38; H -0.65 0.86 -0.23; C -0.56 -1.28 -0.60; H 0.04 -2.16 -0.31; H -1.60 -1.46 -0.29; S -0.53 -1.27 -2.42; H -1.69 -2.10 -2.64; F -3.04 -1.82 -2.82; Si -2.22 0.16 -2.83; O -2.67 0.15 -4.38; Si -3.49 -0.92 -5.35; H -2.71 -2.16 -5.55; H -4.84 -1.21 -4.83; H -3.62 -0.23 -6.66; O -3.26 0.39 -1.61; Si -4.53 -0.50 -1.02; H -5.20 0.41 -0.05; H -4.05 -1.68 -0.26; H -5.50 -0.88 -2.06; O -1.30 1.52 -2.72; Si -1.68 3.05 -2.25; H -0.66 3.97 -2.82; H -1.64 3.15 -0.77; H -3.03 3.44 -2.72"}], "lowest_complexes_found": [{"what": "the products' complex", "enthalpy_over_the_free_reactants_at_298_K_kJ_mol": {"ωB97M-V": 63.0, "PW6B95-D3(BJ)": 59.2, "PBE0-D3(BJ)": 50.3, "r²SCAN-D4": 59.6, "range": "12.7 kJ/mol, 22% of their mean size", "signs": "agree"}, "entropy_at_298_K_J_mol_K": -177.3, "parting": ["H–S 2.10 Å, order 0.15", "Si–F 3.31 Å, order 0.06"], "forming": ["H–F 0.96 Å, order 0.86", "Si–S 2.13 Å, order 1.07"], "charge_on_the_first_reactants_atoms_e": 0.18}]}], "rates": {"°C": [100, 200, 300, 400], "log10_rate_constant_cm3_per_molecule_and_s": {"ωB97M-V": [-38.8, -34.1, -31.0, -28.7], "PW6B95-D3(BJ)": [-38.1, -33.5, -30.5, -28.3], "PBE0-D3(BJ)": [-37.2, -32.8, -29.9, -27.8], "r²SCAN-D4": [-36.9, -32.6, -29.7, -27.6], "range": [1.9, 1.5, 1.3, 1.1]}, "ωB97M-V_log10_chance_per_collision": [-29.3, -24.7, -21.6, -19.4], "ωB97M-V_limited_at_300_°C_by": "a saddle", "ωB97M-V_tunnelling_factor_at_the_highest_saddle": [1.4, 1.2, 1.1, 1.1]}, "run_times": ["search over shapes, conformers and spins, with the learned potential OrbMol-v2, 4 runs (2 to 24 atoms): 12 to 166 s each on 4 vCPUs (AMD EPYC, Intel Xeon).", "ωB97X-D3(BJ) relaxations and vibrations, and single points in four functionals, in PySCF, 2 runs (2 to 9 atoms): 10 to 141 s each on 4 vCPUs (AMD EPYC).", "ωB97X-D3(BJ) relaxations and vibrations, and single points in four functionals, in PySCF, 2 runs (17 to 24 atoms): 857 to 1,953 s each on 16 vCPUs (AMD EPYC, Intel Xeon).", "search for a reaction's path, with the learned potential OrbMol-v2, 2 runs (26 atoms): 915 to 931 s each on 16 vCPUs (AMD EPYC).", "ωB97X-D3(BJ) saddle search and vibrations, and single points in four functionals, in PySCF (26 atoms): 3,339 s on 16 vCPUs (AMD EPYC).", "ωB97X-D3(BJ) relaxation of a complex, its vibrations, and single points in four functionals, in PySCF (26 atoms): 3,541 s on 16 vCPUs (AMD EPYC)."]}